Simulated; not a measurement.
{"material": "amorphous Si₄₉Ta₃₃Sc₁₈ oxide", "family": "silicate, aluminate and oxynitride glasses", "design": {"Al": 0, "Mg": 0, "Sr": 0, "La": 0, "Y": 0, "Sc": 18, "Ta": 33, "Ti": 0, "nitrogen": 0}, "nominal_atomic_percent": {"Si": 15.94, "Ta": 10.73, "Sc": 5.85, "O": 67.48}, "method": "One small cell of this glass, which a learned potential quenched from the melt. r²SCAN in the DFT code relaxed the atoms without spin, in a cell whose volume the potential had set, and HSE06 was run on the result. A gap lies between a cell's highest filled and lowest empty levels at Γ, so tail and defect states count. The formation energy is from the elements' crystals and O₂ and N₂ molecules, with no correction. The quench is many orders of magnitude faster than any real melt's, and the glass has no hydrogen or pores, so a deposited film may be denser or lighter. This composition may crystallise or unmix when it is really melted.", "check_against_measurements": "None of these values has been checked against measurements.", "atoms_in_the_cell": {"O": 56, "Sc": 5, "Si": 13, "Ta": 9}, "shows_crystalline_order": false, "formation_energy_ev_per_atom": -3.043, "r2scan_gap_ev": 4.469, "hse06_gap_ev": 5.614, "relaxation": {"converged": true, "steps": 13, "energy_change_ev": -0.431, "largest_force_left_ev_per_angstrom": 0.035}, "structure_from_the_learned_potential": {"cubic_cell_side_angstrom": 10.739, "positions_angstrom": {"O": [[5.793, 8.237, 9.293], [2.066, 1.893, 7.663], [7.592, 4.949, 7.512], [10.191, 7.593, 3.315], [1.472, 1.39, 4.914], [1.158, 0.12, 9.846], [10.03, 5.781, 7.969], [5.325, 5.41, 2.984], [7.804, 6.8, 4.073], [5.934, 4.332, 5.703], [7.898, 9.443, 10.365], [8.628, 4.417, 9.783], [5.966, 0.353, 1.271], [3.062, 1.307, 0.414], [6.966, 1.249, 4.134], [6.985, 1.365, 9.742], [4.277, 6.972, 5.094], [2.152, 4.302, 8.912], [4.532, 0.884, 8.983], [2.966, 9.284, 5.604], [1.262, 6.495, 0.444], [9.768, 0.479, 8.206], [2.419, 7.155, 8.654], [0.182, 2.575, 9.231], [3.322, 3.885, 4.673], [5.919, 8.805, 3.774], [3.732, 9.122, 10.638], [5.818, 7.977, 1.195], [9.828, 5.607, 5.3], [0.1, 0.05, 3.122], [10.59, 8.465, 8.095], [9.379, 8.331, 5.506], [2.747, 9.977, 8.0], [1.422, 5.148, 2.907], [9.612, 0.862, 0.074], [9.641, 2.163, 4.181], [0.575, 3.914, 6.837], [2.581, 3.856, 0.882], [5.923, 2.957, 7.97], [7.895, 2.619, 6.175], [0.67, 10.062, 6.288], [8.035, 10.171, 2.382], [8.83, 0.086, 5.464], [7.943, 5.33, 1.635], [1.275, 6.519, 6.281], [4.332, 2.532, 2.357], [3.911, 1.121, 5.747], [4.204, 6.452, 10.547], [7.826, 9.123, 7.758], [8.07, 6.947, 9.283], [1.291, 2.458, 2.766], [4.244, 10.609, 3.461], [4.925, 3.023, 10.455], [10.585, 3.914, 1.21], [7.942, 2.328, 1.341], [2.787, 8.047, 2.893]], "Sc": [[6.716, 6.725, 2.459], [1.647, 8.245, 7.16], [1.171, 6.974, 2.388], [3.371, 1.982, 3.987], [9.463, 9.602, 3.744]], "Si": [[10.575, 0.999, 9.519], [8.33, 1.578, 5.019], [7.409, 8.436, 9.17], [0.114, 5.468, 6.58], [3.802, 2.683, 0.864], [5.594, 2.071, 9.286], [4.902, 7.948, 10.628], [8.581, 5.569, 8.618], [1.3, 3.888, 1.948], [1.23, 3.198, 8.145], [0.346, 1.5, 3.74], [6.859, 3.671, 6.865], [9.294, 6.961, 4.593]], "Ta": [[9.602, 9.639, 7.11], [6.165, 10.616, 3.062], [2.485, 5.901, 9.937], [3.958, 8.679, 4.151], [7.782, 0.43, 0.46], [3.076, 10.676, 9.807], [8.742, 3.919, 0.842], [2.366, 0.426, 6.455], [4.629, 5.158, 4.65]]}}, "structure_relaxed_by_dft": {"cubic_cell_side_angstrom": 10.739, "positions_angstrom": {"O": [[5.855, 8.221, 9.383], [2.072, 1.923, 7.678], [7.535, 4.988, 7.535], [10.128, 7.637, 3.276], [1.401, 1.455, 5.04], [1.206, 0.149, 9.866], [10.01, 5.752, 7.937], [5.565, 5.086, 2.921], [7.732, 6.865, 3.99], [5.83, 4.31, 5.815], [7.976, 9.39, 10.447], [8.641, 4.346, 9.742], [5.911, 0.246, 1.123], [3.173, 1.181, 0.519], [6.877, 1.466, 4.118], [7.042, 1.27, 9.757], [4.372, 6.995, 4.735], [2.098, 4.321, 8.967], [4.552, 0.85, 9.042], [2.972, 9.289, 5.567], [1.268, 6.516, 0.417], [9.793, 0.394, 8.239], [2.372, 7.239, 8.64], [0.141, 2.569, 9.16], [3.354, 3.989, 4.44], [5.801, 9.298, 3.714], [3.753, 9.05, 10.664], [5.802, 7.752, 1.27], [9.756, 5.664, 5.283], [0.011, 0.089, 3.245], [10.546, 8.417, 7.989], [9.274, 8.374, 5.462], [2.779, 9.996, 8.011], [1.333, 5.165, 2.868], [9.662, 0.915, 0.075], [9.584, 2.267, 4.226], [0.612, 3.951, 6.794], [2.807, 3.695, 1.18], [5.931, 2.947, 8.08], [7.86, 2.642, 6.24], [0.681, 10.067, 6.294], [7.962, 10.458, 2.402], [8.751, 0.151, 5.426], [8.326, 5.237, 1.642], [1.238, 6.543, 6.229], [4.624, 2.197, 2.48], [3.857, 1.155, 5.715], [4.197, 6.408, 10.489], [7.861, 9.092, 7.835], [8.102, 6.907, 9.36], [1.288, 2.45, 2.899], [3.885, 10.723, 3.368], [5.035, 2.913, 10.592], [0.061, 3.725, 1.065], [7.931, 2.351, 1.306], [2.687, 8.131, 2.827]], "Sc": [[6.867, 6.443, 2.309], [1.618, 8.273, 7.083], [1.11, 7.006, 2.36], [3.231, 2.012, 4.058], [9.281, 9.683, 3.724]], "Si": [[10.603, 0.989, 9.503], [8.244, 1.653, 5.009], [7.464, 8.41, 9.238], [0.08, 5.489, 6.531], [3.967, 2.504, 1.016], [5.658, 2.0, 9.366], [4.933, 7.877, 10.679], [8.578, 5.544, 8.631], [1.384, 3.83, 2.004], [1.217, 3.23, 8.127], [0.27, 1.537, 3.862], [6.812, 3.674, 6.937], [9.227, 7.009, 4.541]], "Ta": [[9.566, 9.63, 7.072], [5.812, 0.324, 2.963], [2.465, 5.976, 9.877], [3.899, 8.806, 4.039], [7.859, 0.383, 0.536], [3.113, 10.627, 9.842], [8.936, 3.786, 0.763], [2.341, 0.431, 6.501], [4.747, 5.152, 4.538]]}}, "run_times": ["a learned potential's quench at 7 K/ps in LAMMPS, 4 melts to a run, 4 runs (396 to 400 atoms): 2,416 to 2,494 s each on 4 vCPUs (Intel Xeon).", "a learned potential's quench of 6 small cells in LAMMPS (83 atoms): 273 s on 4 vCPUs (AMD EPYC).", "r²SCAN relaxation, 6 runs (77 to 83 atoms): 33 to 116 s each on 16 vCPUs (AMD EPYC, Intel Xeon).", "r²SCAN single point, 6 runs (77 to 83 atoms): 7 to 15 s each on 16 vCPUs (AMD EPYC).", "HSE06 single point, 6 runs (77 to 83 atoms): 14 to 21 s each on 16 vCPUs (AMD EPYC)."]}